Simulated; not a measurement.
{"material": "Pnma BeAl₂O₄(100) on I4/mmm Bi₂O₂Te(112)", "family": "junctions of semiconductors and insulators", "design": {"substrate": "Bi2O2Te", "film": "BeAl2O4", "fit": 1}, "method": "One abrupt interface between two stoichiometric slabs in vacuum, at 0 K, with the film strained to the substrate. Indices are on the axes of each space group's standard setting. Each crystal was relaxed beforehand in r²SCAN+rVV10 in VASP. The learned potential PET-MAD ranked its faces and endings, and with D3 chose the arrangement, and but for magnetic metals and some other magnets set the film's thinning and inner displacements and each slab's far face, which DFT holds as they are. r²SCAN+rVV10 in our DFT code (PAW, 480 eV, dipole correction) relaxed up to 6 Å on each side of the interface, and the same atoms of each slab alone, for up to three pairs of endings. The values are those of the pair with the highest work of separation less the cost of its two cuts, which is the potential's less what the bare slabs gain in DFT. Band edges are those of the unstrained bulk crystals in HSE06, plus any spin–orbit shift, lined up by the atoms' potentials in each slab's middle, and followed to the interface along any field there. The spin–orbit shifts of Bi₂O₂Te are HSE06's own, on that build. They're how far the whole zone's edges move, against the mean potential, when the coupling is turned on.", "check_against_measurements": {"summary": "The valence offsets were compared with published measurements on 103 pairs, whatever face was measured, and the conduction offsets on 40, many of them derived from measured gaps. They were 0.91 and 0.93 eV off (root mean square). Half of the valence offsets were within 0.38 eV, but 19 missed by over 1 eV, and the worst by 3.9 eV. Sorted afterwards, those with a face that is said to be made neutral by a partly filled plane, or with a warning of a field, did no better than predicting no change, and those with a gap of over 6 eV were about 1.2 eV off. The work and the dipole are unchecked. About a fifth of the library was added after this comparison: most of its magnets, ordered alloys and semimetals, every crystal of over 24 atoms, and those with Pr, Nd or a noble gas.", "properties": {"valence offset": {"bar": "missed, with a mean error in a change of 0.92 eV, against a bar of 0.35 and 1.76 for predicting no change", "least_change_taken_as_resolved": "0.95 eV"}, "conduction offset": {"bar": "missed, with a mean error in a change of 0.70 eV, against a bar of 0.35 and 1.42 for predicting no change", "least_change_taken_as_resolved": "0.95 eV"}}}, "known_limit": "Our DFT code often warns that a k-mesh, which is shifted off Γ, lacks the crystal's symmetry. For 107 bulk crystals with that warning, the HSE06 gaps were within 0.1 eV of VASP's. Its effect on the slabs is untested.", "warnings": ["Only those faces of BeAl₂O₄ that have small cells were tried, so it may have one of lower energy.", "Nothing tests how far the two crystals would react in time, or whether this interface could be grown. Other faces, endings or oxygen contents can give very different values."], "caution": "Some of these results are doubtful; see the notes after them.", "substrate": {"formula": "Bi2O2Te", "space_group": "I4/mmm", "lattice_lengths_A": [3.98, 3.98, 12.696], "face": "(112)", "cells_in_the_ending": 1, "outer_planes_before_relaxing": "Bi, O₂Te at 0.8 Å, Bi at 1.6 Å, Bi at 2.6 Å", "on_the_relaxed_bare_face": "each element's outermost atom lies at a depth of 0.0 Å for Bi, 0.3 Å for Te and 0.5 Å for O", "hse06_gap_eV": 0.1, "r2scan_rvv10_gap_without_spin_orbit_coupling_eV": 0.18, "spin_orbit_coupling_included": true, "bare_ionisation_energy_eV": 4.63, "bare_electron_affinity_eV": 4.53}, "film": {"formula": "BeAl2O4", "space_group": "Pnma", "lattice_lengths_A": [9.377, 5.46, 4.415], "face": "(100)", "cells_in_the_ending": 1, "outer_planes_before_relaxing": "Al, O₂ at 0.6 Å, BeO₂ at 1.4 Å, Al₂ at 2.1 Å", "on_the_relaxed_bare_face": "each element's outermost atom lies at a depth of 0.0 Å for O, 0.1 Å for Al and 0.5 Å for Be", "note": "The lattice lengths are the unstrained crystal's, and the bare levels the strained film's.", "hse06_gap_eV": 8.41, "r2scan_rvv10_gap_without_spin_orbit_coupling_eV": 7.38, "spin_orbit_coupling_included": false, "bare_ionisation_energy_eV": 8.17, "bare_electron_affinity_eV": -0.23}, "fit": "3 cells of BeAl₂O₄(100) on 2 of Bi₂O₂Te(112), with [010] along [1-10], in 78.2 Å² and 258 atoms; the film is strained by +4.9% and +3.1% in the plane and −1.7% along its normal", "values": {"valence_offset_eV": -3.07, "conduction_offset_eV": 5.24, "work_of_separation_J_per_m2": 1.27, "shortest_distance_across_A": 1.81, "interface_dipole_eV": 0.47, "alignment": "straddling (type I), with the lower conduction edge in Bi₂O₂Te and the higher valence edge in Bi₂O₂Te"}, "standard_errors": {}, "definitions": {"valence_offset_eV": "The film's valence edge less the substrate's.", "conduction_offset_eV": "The film's conduction edge less the substrate's.", "work_of_separation_J_per_m2": "The energy to part the interface into two relaxed slabs, with the film still strained.", "shortest_distance_across_A": "The shortest distance between an atom of the substrate and one of the film.", "interface_dipole_eV": "How far joining raises the film's levels against the substrate's, from where a common vacuum level puts them."}, "search": ["the learned potential PET-MAD, with D3's dispersion, relaxed 32 placings, and has a work of separation of 1.32 J/m² for this one", "Bi₂O₂Te ends, before relaxing and in one cell of its face, in Bi, O₂Te at 0.8 Å, Bi at 1.6 Å, Bi at 2.6 Å", "BeAl₂O₄ ends, before relaxing and in one cell of its face, in Al, O₂ at 0.6 Å, BeO₂ at 1.4 Å, Al₂ at 2.1 Å"], "other_endings": [], "bonding": "shortest distance across 1.81 Å (Al–O, the film's atom first); contacts within 1.17 times their covalent radii and 0.7 Å of both atoms' shortest: Al–O 2.6 per nm² at 1.81–1.95 Å, O–Bi 5.1 per nm² at 2.25–2.48 Å, Al–Te 1.3 per nm² at 2.58 Å, Be–Bi 1.3 per nm² at 2.83 Å", "structure": {"cell_A": [[5.628, 0.0, 0.0], [0.0, 13.888, 0.0], [0.0, 0.0, 53.76]], "symbols": "Bi O O Te Bi Bi O O Te Bi Bi O O Te Bi Bi O O Te Bi Bi O O Te Bi Bi O O Te Bi Bi O O Te Bi Bi O O Te Bi Bi O O Te Bi Bi O O Te Bi Bi O O Te Bi Bi O O Te Bi Bi O O Te Bi Bi O O Te Bi Bi O O Te Bi Bi O O Te Bi Bi O O Te Bi Bi O O Te Bi Al O O Be O O Al Al O O Be O O Al Al O O Be O O Al Al O O Be O O Al Al O O Be O O Al Al O O Be O O Al Al O O Be O O Al Al O O Be O O Al Al O O Be O O Al Al O O Be O O Al Al O O Be O O Al Al O O Be O O Al Al O O Be O O Al Al O O Be O O Al Al O O Be O O Al Al O O Be O O Al Al O O Be O O Al Al O O Be O O Al Al O O Be O O Al Al O O Be O O Al Al O O Be O O Al Al O O Be O O Al Al O O Be O O Al Al O O Be O O Al", "substrate_atoms": 90, "positions_from_the_learned_potential_A": [[2.81, 0.49, 6.82], [4.14, 5.73, 7.26], [1.48, 5.73, 7.26], [5.62, 2.13, 7.08], [2.81, 4.11, 7.96], [5.63, 6.27, 8.79], [1.43, 4.5, 9.72], [4.2, 4.5, 9.72], [2.81, 1.05, 9.71], [5.63, 2.87, 10.45], [2.81, 5.06, 11.49], [4.22, 3.37, 12.28], [1.41, 3.37, 12.28], [0.0, 6.84, 12.28], [2.81, 1.68, 13.07], [0.0, 3.92, 14.07], [1.41, 2.23, 14.86], [4.22, 2.23, 14.86], [2.81, 5.7, 14.86], [5.63, 0.54, 15.64], [2.81, 2.78, 16.64], [4.22, 1.09, 17.43], [1.41, 1.09, 17.43], [0.0, 4.56, 17.43], [2.81, 6.34, 18.22], [0.0, 1.64, 19.21], [1.41, 6.89, 20.0], [4.22, 6.89, 20.0], [2.81, 3.42, 20.0], [5.63, 5.2, 20.79], [2.81, 0.5, 21.79], [4.22, 5.75, 22.57], [1.41, 5.75, 22.57], [0.0, 2.28, 22.57], [2.82, 4.06, 23.31], [0.0, 6.36, 24.32], [1.43, 4.7, 25.06], [4.19, 4.63, 25.1], [2.85, 1.03, 25.13], [0.1, 3.08, 26.07], [2.84, 5.34, 26.72], [4.57, 3.75, 27.9], [1.79, 3.56, 27.45], [0.21, 0.28, 27.52], [2.98, 2.26, 28.6], [2.81, 7.43, 6.82], [4.14, 12.68, 7.26], [1.48, 12.68, 7.26], [5.62, 9.07, 7.08], [2.81, 11.05, 7.96], [5.63, 13.21, 8.79], [1.43, 11.44, 9.72], [4.2, 11.44, 9.72], [2.81, 7.99, 9.71], [5.63, 9.81, 10.45], [2.81, 12.01, 11.49], [4.22, 10.31, 12.28], [1.41, 10.31, 12.28], [0.0, 13.79, 12.28], [2.81, 8.62, 13.07], [0.0, 10.87, 14.07], [1.41, 9.17, 14.86], [4.22, 9.17, 14.86], [2.81, 12.65, 14.86], [5.63, 7.48, 15.64], [2.81, 9.73, 16.64], [4.22, 8.03, 17.43], [1.41, 8.03, 17.43], [0.0, 11.51, 17.43], [2.81, 13.28, 18.22], [0.0, 8.59, 19.21], [1.41, 13.84, 20.0], [4.22, 13.84, 20.0], [2.81, 10.37, 20.0], [5.63, 12.14, 20.79], [2.81, 7.45, 21.79], [4.22, 12.7, 22.57], [1.41, 12.7, 22.57], [0.0, 9.22, 22.57], [2.79, 11.07, 23.46], [5.6, 13.37, 24.31], [1.39, 11.63, 25.28], [4.17, 11.54, 25.38], [2.81, 8.1, 25.07], [5.6, 9.94, 26.13], [2.68, 12.18, 27.03], [4.45, 9.94, 28.11], [1.57, 10.34, 27.69], [5.63, 6.67, 27.66], [2.6, 8.49, 28.19], [2.31, 11.43, 46.86], [3.8, 10.65, 46.94], [0.82, 10.65, 46.94], [5.12, 11.41, 46.38], [5.12, 12.96, 46.15], [2.31, 12.98, 46.12], [3.79, 0.13, 45.5], [0.82, 0.13, 45.5], [5.12, 10.57, 44.81], [2.31, 10.46, 44.67], [2.31, 12.06, 44.4], [3.6, 12.88, 43.92], [1.02, 12.88, 43.92], [5.12, 11.79, 43.4], [2.31, 9.5, 42.93], [3.81, 10.57, 42.35], [0.8, 10.57, 42.35], [5.13, 9.76, 41.71], [5.12, 12.74, 41.69], [2.31, 12.95, 41.49], [3.71, 11.77, 40.85], [0.9, 11.76, 40.85], [5.12, 10.58, 40.22], [2.3, 10.79, 40.02], [2.3, 13.77, 40.0], [3.62, 12.96, 39.36], [1.0, 12.97, 39.36], [5.12, 0.15, 38.78], [2.31, 11.72, 38.32], [3.81, 10.65, 37.74], [0.8, 10.64, 37.74], [5.11, 11.46, 37.1], [5.12, 13.1, 37.08], [2.3, 12.89, 36.88], [3.71, 0.19, 36.25], [0.9, 0.19, 36.25], [5.12, 10.64, 35.61], [2.31, 10.43, 35.41], [2.31, 12.07, 35.39], [3.62, 12.88, 34.75], [0.99, 12.89, 34.75], [5.12, 11.79, 34.16], [2.31, 9.49, 33.71], [3.84, 10.55, 33.16], [0.79, 10.55, 33.16], [5.13, 9.75, 32.54], [5.12, 12.76, 32.5], [2.34, 12.94, 32.32], [3.68, 11.76, 31.63], [0.97, 11.75, 31.65], [5.14, 10.68, 31.0], [2.33, 10.75, 30.97], [2.31, 13.73, 30.81], [3.65, 13.04, 30.2], [0.98, 13.0, 30.29], [5.15, 13.84, 29.97], [2.31, 6.8, 46.86], [3.8, 6.02, 46.94], [0.82, 6.02, 46.94], [5.12, 6.78, 46.38], [5.12, 8.34, 46.15], [2.31, 8.35, 46.12], [3.79, 9.38, 45.5], [0.82, 9.38, 45.5], [5.12, 5.94, 44.81], [2.31, 5.84, 44.67], [2.31, 7.43, 44.4], [3.6, 8.25, 43.92], [1.02, 8.25, 43.92], [5.12, 7.16, 43.4], [2.31, 4.87, 42.93], [3.81, 5.94, 42.35], [0.8, 5.94, 42.35], [5.13, 5.13, 41.71], [5.12, 8.11, 41.69], [2.31, 8.33, 41.49], [3.71, 7.14, 40.85], [0.9, 7.14, 40.85], [5.12, 5.95, 40.22], [2.3, 6.16, 40.02], [2.3, 9.14, 40.0], [3.62, 8.33, 39.36], [1.0, 8.34, 39.36], [5.12, 9.41, 38.78], [2.31, 7.09, 38.32], [3.81, 6.02, 37.74], [0.8, 6.01, 37.74], [5.11, 6.83, 37.1], [5.12, 8.47, 37.08], [2.3, 8.26, 36.88], [3.71, 9.45, 36.25], [0.9, 9.45, 36.25], [5.12, 6.01, 35.61], [2.31, 5.8, 35.41], [2.31, 7.44, 35.39], [3.62, 8.25, 34.75], [0.99, 8.26, 34.75], [5.13, 7.17, 34.13], [2.29, 4.88, 33.7], [3.81, 5.93, 33.11], [0.78, 5.93, 33.11], [5.1, 5.12, 32.48], [5.12, 8.1, 32.42], [2.28, 8.28, 32.27], [3.67, 7.09, 31.58], [0.91, 7.11, 31.55], [5.09, 5.95, 30.91], [2.29, 6.13, 30.82], [2.3, 9.22, 30.92], [3.69, 8.49, 30.22], [0.99, 8.56, 30.1], [5.13, 9.47, 29.72], [2.31, 2.18, 46.86], [3.8, 1.39, 46.94], [0.82, 1.39, 46.94], [5.12, 2.15, 46.38], [5.12, 3.71, 46.15], [2.31, 3.73, 46.12], [3.79, 4.75, 45.5], [0.82, 4.75, 45.5], [5.12, 1.31, 44.81], [2.31, 1.21, 44.67], [2.31, 2.8, 44.4], [3.6, 3.63, 43.92], [1.02, 3.62, 43.92], [5.12, 2.53, 43.4], [2.31, 0.24, 42.93], [3.81, 1.31, 42.35], [0.8, 1.31, 42.35], [5.13, 0.5, 41.71], [5.12, 3.48, 41.69], [2.31, 3.7, 41.49], [3.71, 2.51, 40.85], [0.9, 2.51, 40.85], [5.12, 1.32, 40.22], [2.3, 1.53, 40.02], [2.3, 4.51, 40.0], [3.62, 3.7, 39.36], [1.0, 3.71, 39.36], [5.12, 4.78, 38.78], [2.31, 2.46, 38.32], [3.81, 1.39, 37.74], [0.8, 1.39, 37.74], [5.11, 2.2, 37.1], [5.12, 3.84, 37.08], [2.3, 3.63, 36.88], [3.71, 4.82, 36.25], [0.9, 4.82, 36.25], [5.12, 1.38, 35.61], [2.31, 1.17, 35.41], [2.31, 2.81, 35.39], [3.62, 3.62, 34.75], [0.99, 3.63, 34.75], [5.13, 2.57, 34.18], [2.3, 0.22, 33.73], [3.81, 1.31, 33.17], [0.79, 1.31, 33.13], [5.12, 0.48, 32.63], [5.1, 3.49, 32.48], [2.28, 3.68, 32.27], [3.66, 2.51, 31.72], [0.89, 2.52, 31.59], [5.08, 1.42, 30.96], [2.31, 1.49, 30.86], [2.23, 4.55, 30.77], [3.6, 3.75, 30.18], [0.93, 3.76, 30.16], [5.13, 4.61, 29.56]], "relaxed_positions_A": [[2.81, 0.49, 6.82], [4.14, 5.73, 7.26], [1.48, 5.73, 7.26], [5.62, 2.13, 7.08], [2.81, 4.11, 7.96], [5.63, 6.27, 8.79], [1.43, 4.5, 9.72], [4.2, 4.5, 9.72], [2.81, 1.05, 9.71], [5.63, 2.87, 10.45], [2.81, 5.06, 11.49], [4.22, 3.37, 12.28], [1.41, 3.37, 12.28], [0.0, 6.84, 12.28], [2.81, 1.68, 13.07], [0.0, 3.92, 14.07], [1.41, 2.23, 14.86], [4.22, 2.23, 14.86], [2.81, 5.7, 14.86], [5.63, 0.54, 15.64], [2.81, 2.78, 16.64], [4.22, 1.09, 17.43], [1.41, 1.09, 17.43], [0.0, 4.56, 17.43], [2.81, 6.34, 18.22], [0.0, 1.64, 19.21], [1.41, 6.89, 20.0], [4.22, 6.89, 20.0], [2.81, 3.42, 20.0], [5.63, 5.2, 20.79], [2.81, 0.5, 21.79], [4.22, 5.75, 22.57], [1.41, 5.75, 22.57], [0.0, 2.28, 22.57], [2.82, 4.07, 23.32], [0.0, 6.37, 24.33], [1.44, 4.7, 25.06], [4.19, 4.63, 25.1], [2.84, 1.04, 25.11], [0.11, 3.07, 26.1], [2.84, 5.35, 26.71], [4.59, 3.76, 27.93], [1.79, 3.56, 27.45], [0.13, 0.23, 27.51], [2.97, 2.3, 28.64], [2.81, 7.43, 6.82], [4.14, 12.68, 7.26], [1.48, 12.68, 7.26], [5.62, 9.07, 7.08], [2.81, 11.05, 7.96], [5.63, 13.21, 8.79], [1.43, 11.44, 9.72], [4.2, 11.44, 9.72], [2.81, 7.99, 9.71], [5.63, 9.81, 10.45], [2.81, 12.01, 11.49], [4.22, 10.31, 12.28], [1.41, 10.31, 12.28], [0.0, 13.79, 12.28], [2.81, 8.62, 13.07], [0.0, 10.87, 14.07], [1.41, 9.17, 14.86], [4.22, 9.17, 14.86], [2.81, 12.65, 14.86], [5.63, 7.48, 15.64], [2.81, 9.73, 16.64], [4.22, 8.03, 17.43], [1.41, 8.03, 17.43], [0.0, 11.51, 17.43], [2.81, 13.28, 18.22], [0.0, 8.59, 19.21], [1.41, 13.84, 20.0], [4.22, 13.84, 20.0], [2.81, 10.37, 20.0], [5.63, 12.14, 20.79], [2.81, 7.45, 21.79], [4.22, 12.7, 22.57], [1.41, 12.7, 22.57], [0.0, 9.22, 22.57], [2.8, 11.07, 23.48], [5.62, 13.37, 24.31], [1.4, 11.64, 25.27], [4.17, 11.54, 25.37], [2.81, 8.1, 25.05], [5.59, 9.95, 26.15], [2.68, 12.21, 27.02], [4.47, 9.97, 28.14], [1.58, 10.36, 27.68], [5.63, 6.7, 27.65], [2.6, 8.52, 28.22], [2.31, 11.44, 46.89], [3.8, 10.66, 46.96], [0.82, 10.66, 46.96], [5.13, 11.42, 46.41], [5.13, 12.97, 46.18], [2.31, 12.99, 46.15], [3.8, 0.13, 45.53], [0.83, 0.13, 45.53], [5.13, 10.58, 44.84], [2.31, 10.47, 44.7], [2.31, 12.07, 44.43], [3.6, 12.89, 43.95], [1.03, 12.89, 43.95], [5.13, 11.8, 43.43], [2.32, 9.51, 42.96], [3.82, 10.58, 42.38], [0.81, 10.58, 42.38], [5.14, 9.77, 41.74], [5.13, 12.75, 41.72], [2.32, 12.96, 41.51], [3.72, 11.77, 40.88], [0.91, 11.77, 40.88], [5.12, 10.58, 40.25], [2.31, 10.8, 40.05], [2.31, 13.78, 40.03], [3.63, 12.97, 39.39], [1.0, 12.97, 39.39], [5.13, 0.16, 38.81], [2.31, 11.73, 38.35], [3.82, 10.66, 37.77], [0.81, 10.65, 37.77], [5.12, 11.47, 37.13], [5.12, 13.11, 37.11], [2.31, 12.9, 36.91], [3.72, 0.2, 36.27], [0.91, 0.2, 36.28], [5.13, 10.65, 35.64], [2.31, 10.44, 35.44], [2.32, 12.08, 35.42], [3.62, 12.89, 34.78], [1.0, 12.9, 34.78], [5.12, 11.8, 34.2], [2.31, 9.49, 33.74], [3.84, 10.56, 33.19], [0.8, 10.56, 33.19], [5.13, 9.76, 32.57], [5.13, 12.77, 32.54], [2.34, 12.95, 32.35], [3.69, 11.77, 31.66], [0.97, 11.76, 31.68], [5.14, 10.7, 31.03], [2.34, 10.76, 30.99], [2.32, 13.74, 30.85], [3.66, 13.05, 30.23], [0.99, 13.02, 30.33], [5.16, 13.86, 30.01], [2.31, 6.81, 46.89], [3.8, 6.03, 46.96], [0.82, 6.03, 46.96], [5.13, 6.79, 46.41], [5.13, 8.34, 46.18], [2.31, 8.36, 46.15], [3.8, 9.39, 45.53], [0.83, 9.39, 45.53], [5.13, 5.95, 44.84], [2.31, 5.84, 44.7], [2.31, 7.44, 44.43], [3.6, 8.26, 43.95], [1.03, 8.26, 43.95], [5.13, 7.17, 43.43], [2.32, 4.88, 42.96], [3.82, 5.95, 42.38], [0.81, 5.95, 42.38], [5.14, 5.14, 41.74], [5.13, 8.12, 41.72], [2.32, 8.33, 41.51], [3.72, 7.15, 40.88], [0.91, 7.14, 40.88], [5.12, 5.96, 40.25], [2.31, 6.17, 40.05], [2.31, 9.15, 40.03], [3.63, 8.34, 39.39], [1.0, 8.35, 39.39], [5.13, 9.42, 38.81], [2.31, 7.1, 38.35], [3.82, 6.03, 37.77], [0.81, 6.02, 37.77], [5.12, 6.84, 37.13], [5.12, 8.48, 37.11], [2.31, 8.27, 36.91], [3.72, 9.46, 36.27], [0.91, 9.46, 36.28], [5.13, 6.02, 35.64], [2.31, 5.81, 35.44], [2.32, 7.45, 35.42], [3.62, 8.26, 34.78], [1.0, 8.27, 34.78], [5.13, 7.18, 34.17], [2.3, 4.89, 33.73], [3.81, 5.94, 33.13], [0.78, 5.94, 33.13], [5.11, 5.13, 32.51], [5.13, 8.11, 32.44], [2.29, 8.29, 32.29], [3.68, 7.1, 31.6], [0.92, 7.11, 31.58], [5.1, 5.96, 30.93], [2.29, 6.14, 30.85], [2.31, 9.23, 30.95], [3.7, 8.5, 30.24], [1.0, 8.58, 30.12], [5.13, 9.5, 29.75], [2.31, 2.18, 46.89], [3.8, 1.4, 46.96], [0.82, 1.4, 46.96], [5.13, 2.16, 46.41], [5.13, 3.72, 46.18], [2.31, 3.73, 46.15], [3.8, 4.76, 45.53], [0.83, 4.76, 45.53], [5.13, 1.32, 44.84], [2.31, 1.22, 44.7], [2.31, 2.81, 44.43], [3.6, 3.63, 43.95], [1.03, 3.63, 43.95], [5.13, 2.54, 43.43], [2.32, 0.25, 42.96], [3.82, 1.32, 42.38], [0.81, 1.32, 42.38], [5.14, 0.51, 41.74], [5.13, 3.49, 41.72], [2.32, 3.71, 41.51], [3.72, 2.52, 40.88], [0.91, 2.52, 40.88], [5.12, 1.33, 40.25], [2.31, 1.54, 40.05], [2.31, 4.52, 40.03], [3.63, 3.71, 39.39], [1.0, 3.72, 39.39], [5.13, 4.79, 38.81], [2.31, 2.47, 38.35], [3.82, 1.4, 37.77], [0.81, 1.39, 37.77], [5.12, 2.21, 37.13], [5.12, 3.85, 37.11], [2.31, 3.64, 36.91], [3.72, 4.83, 36.27], [0.91, 4.83, 36.28], [5.13, 1.39, 35.64], [2.31, 1.18, 35.44], [2.32, 2.82, 35.42], [3.62, 3.63, 34.78], [1.0, 3.64, 34.78], [5.14, 2.59, 34.21], [2.3, 0.22, 33.76], [3.82, 1.32, 33.19], [0.79, 1.32, 33.16], [5.12, 0.48, 32.69], [5.1, 3.5, 32.5], [2.28, 3.69, 32.3], [3.67, 2.51, 31.75], [0.9, 2.52, 31.62], [5.09, 1.46, 30.97], [2.31, 1.5, 30.9], [2.24, 4.56, 30.81], [3.61, 3.77, 30.21], [0.95, 3.77, 30.18], [5.14, 4.62, 29.6]], "largest_force_eV_per_A": 0.065}, "notes_on_the_results": {"warnings": ["Spin–orbit coupling may close or invert Bi₂O₂Te's gap, so its edges may be out by a few tenths of an eV.", "In the slab of BeAl₂O₄, the elements' potentials have shifted from the bulk's by amounts that differ by 0.29 eV, and their mean places its edges.", "The comparison with measurements had no search of the whole zone, and took every spin–orbit shift from r²SCAN, so it doesn't test how the edges of Bi₂O₂Te are found here."]}, "run_times": ["structure search with the learned potential PET-MAD and D3 (258 atoms): 626 s on 16 vCPUs (AMD EPYC).", "r²SCAN+rVV10 potentials and edges of a bulk crystal in our DFT code, 2 runs (5 to 28 atoms): 4 to 5 s each on 16 vCPUs (AMD EPYC, Intel Xeon).", "HSE06 band edges of a bulk crystal in our DFT code, 2 runs (5 to 28 atoms): 6 to 11 s each on 16 vCPUs (AMD EPYC).", "r²SCAN+rVV10 relaxation of a slab in our DFT code, 3 runs (90 to 258 atoms): 129 to 1,211 s each on 16 vCPUs (Intel Xeon).", "r²SCAN+rVV10 single point of a slab in our DFT code, 3 runs (90 to 258 atoms): 90 to 549 s each on 16 vCPUs (Intel Xeon).", "HSE06 band edges of Bi₂O₂Te, at listed points and over the zone, in our DFT code (5 atoms): 12 s on 16 vCPUs (AMD EPYC).", "HSE06 band edges of Bi₂O₂Te over the zone, without and with spin–orbit coupling, each started from r²SCAN, in our DFT code (5 atoms): 234 s on 16 vCPUs (Intel Xeon).", "HSE06 band edges of BeAl₂O₄, at listed points and over the zone, in our DFT code (28 atoms): 18 s on 16 vCPUs (Intel Xeon)."]}